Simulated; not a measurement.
{"material": "Pm-3m Ti₃AlN(111) on P-3m1 La₂O₃(0001)", "family": "metals on semiconductors and insulators", "design": {"substrate": "La2O3", "film": "Ti3AlN", "fit": 1}, "method": "One abrupt interface between two stoichiometric slabs in vacuum, at 0 K, with the film strained to the substrate. Indices are on the axes of each space group's standard setting. Each crystal was relaxed beforehand in r²SCAN+rVV10 in VASP. The learned potential PET-MAD ranked its faces and endings, and with D3 chose the arrangement, and but for magnetic metals and some other magnets set the film's thinning and inner displacements and each slab's far face, which DFT holds as they are. r²SCAN+rVV10 in our DFT code (PAW, 480 eV, dipole correction) relaxed up to 6 Å on each side of the interface, and the same atoms of each slab alone, for up to three pairs of endings. The values are those of the pair with the highest work of separation less the cost of its two cuts, which is the potential's less what the bare slabs gain in DFT. Band edges are those of the unstrained bulk crystals in HSE06, plus any spin–orbit shift from r²SCAN in VASP, lined up by the atoms' potentials in each slab's middle, and followed to the interface along any field there.", "check_against_measurements": {"summary": "The barriers were compared with published measurements on 249 pairs, whatever face was measured and with a pair's two barriers related by its measured gap, and were 0.45 eV off for electrons and 0.53 for holes (root mean square), with the largest misses on wide gaps. Their differences between two substrates under one metal beat predicting none, though for electrons only narrowly without the gaps of over 5 eV, but those between two metals on one substrate didn't: they were 0.44 eV off against 0.38, though 70% of those measured at 0.2 eV or more had the right sign. The works were compared with those of 62 pairs, mostly from liquid drops on ceramics or glass and then raised by 28% (the median by which the solid metals' calculated surface energies exceed their liquids' measured surface tensions), and were 0.76 J/m² too high on average, most of all on nitrides, SiC and diamond, and their differences were worse than predicting none (1.04 against 0.54 J/m²). The dipole is unchecked. Where two metals' barriers were calculated to differ by 0.65 eV or more, the measured difference was typically a third of that, so a ranking of metals is the calculation's, and may not hold in real contacts. The 25 electron barriers that were calculated at 0.6 eV or less, with 1.5 eV or more for holes, were 0.5 eV too low on average. About a fifth of the library was added after this comparison: most of its magnets, ordered alloys and semimetals, every crystal of over 24 atoms, and those with Pr, Nd or a noble gas. Eleven electron barriers with those metals, seven of them Cr's, were then 0.77 eV off, or 0.43 without Cr on BN, which was 2.2 eV too low. Three more were stopped unfinished.", "properties": {"electron barrier": {"bar": "missed, with an error in a change of substrate of 0.63 eV, against a bar of 0.40 and 1.31 for predicting no change", "least_change_taken_as_resolved": "0.65 eV"}, "hole barrier": {"bar": "missed, with an error in a change of substrate of 0.80 eV, against a bar of 0.40 and 1.71 for predicting no change", "least_change_taken_as_resolved": "0.8 eV"}}, "failed": {"a barrier's change between two metals on one substrate": "an error of 0.44 eV, against a bar of 0.40 and 0.38 for predicting no change", "work of separation": "an error in a change of 1.04 J/m², against a bar of 0.45 and 0.54 for predicting no change"}}, "known_limit": "Against measurements of liquid metals on crystals with a gap, this method's works of separation did worse than predicting no change. They are those of ideal, clean faces, and can be many times the measured ones, above all on diamond, SiC and nitrides.", "warnings": ["Nothing tests how far the two crystals would react in time, or whether this interface could be grown. Other faces, endings or oxygen contents can give very different values."], "caution": "Some of these results are doubtful; see the notes after them.", "substrate": {"formula": "La2O3", "space_group": "P-3m1", "lattice_lengths_A": [3.924, 3.924, 6.077], "face": "(0001)", "cells_in_the_ending": 1, "outer_planes_before_relaxing": "O, La at 0.7 Å, O at 2.1 Å", "on_the_relaxed_bare_face": "each element's outermost atom lies at a depth of 0.0 Å for O and 0.6 Å for La", "hse06_gap_eV": 5.27, "r2scan_rvv10_gap_without_spin_orbit_coupling_eV": 4.18, "spin_orbit_coupling_included": true, "bare_ionisation_energy_eV": 6.37, "bare_electron_affinity_eV": 1.09}, "film": {"formula": "Ti3AlN", "space_group": "Pm-3m", "lattice_lengths_A": [4.11, 4.11, 4.11], "face": "(111)", "cells_in_the_ending": 1, "outer_planes_before_relaxing": "Ti₃Al, N at 1.2 Å, Ti₃Al at 2.4 Å", "on_the_relaxed_bare_face": "each element's outermost atom lies at a depth of 0.0 Å for Al, 0.2 Å for Ti and 1.3 Å for N", "note": "The lattice lengths are the unstrained crystal's, and the bare levels the strained film's.", "bare_work_function_eV": 4.64}, "fit": "3 cells of Ti₃AlN(111) on 7 of La₂O₃(0001), with [11-2] along [5-4-10], in 93.3 Å² and 180 atoms; the film is strained by +3.1% and +3.1% in the plane and −2.7% along its normal", "values": {"electron_barrier_eV": 1.23, "hole_barrier_eV": 4.04, "work_of_separation_J_per_m2": 2.07, "shortest_distance_across_A": 1.93, "interface_dipole_eV": 2.31}, "standard_errors": {}, "definitions": {"electron_barrier_eV": "The substrate's conduction edge less the Fermi level.", "hole_barrier_eV": "The Fermi level less the substrate's valence edge.", "work_of_separation_J_per_m2": "The energy to part the interface into two relaxed slabs, with the film still strained.", "shortest_distance_across_A": "The shortest distance between an atom of the substrate and one of the film.", "interface_dipole_eV": "How far joining raises the film's levels against the substrate's, from where a common vacuum level puts them."}, "search": ["the learned potential PET-MAD, with D3's dispersion, relaxed 32 placings of 2 pairs of endings, and has a work of separation of 2.15 J/m² for this one", "La₂O₃ ends, before relaxing and in one cell of its face, in O, La at 0.7 Å, O at 2.1 Å", "Ti₃AlN ends, before relaxing and in one cell of its face, in Ti₃Al, N at 1.2 Å, Ti₃Al at 2.4 Å"], "other_endings": ["in the same DFT with Ti₃AlN ending in N, Ti₃Al at 1.2 Å, N at 2.4 Å, which ranks 0.43 J/m² behind: electron barrier 1.20 eV, hole barrier 4.07 eV, dipole +2.64 eV and work of separation 1.64 J/m², with a bare work function of 4.94 eV for Ti₃AlN and Ti–O nearest across (its joined cell's furthest atom, of O, moved 2.29 Å; less sure, for a rearranged joined cell)"], "bonding": "shortest distance across 1.93 Å (Ti–O, the film's atom first); contacts within 1.17 times their covalent radii and 0.7 Å of both atoms' shortest: Ti–O 11.8 per nm² at 1.93–2.21 Å, Al–O 1.1 per nm² at 2.00 Å, Al–La 4.3 per nm² at 3.18–3.71 Å", "structure": {"cell_A": [[-1.962, 10.195, 0.0], [-7.848, -6.797, 0.0], [0.0, 0.0, 43.2]], "symbols": "O La O La O O La O La O O La O La O O La O La O O La O La O O La O La O O La O La O O La O La O O La O La O O La O La O O La O La O O La O La O O La O La O O La O La O O La O La O O La O La O O La O La O O La O La O O La O La O O La O La O O La O La O N Ti Ti Ti Al N Ti Ti Ti Al N Ti Ti Ti Al N Ti Ti Ti Al N Ti Ti Ti Al N Ti Ti Ti Al N Ti Ti Ti Al N Ti Ti Ti Al N Ti Ti Ti Al N Ti Ti Ti Al N Ti Ti Ti Al N Ti Ti Ti Al N Ti Ti Ti Al N Ti Ti Ti Al N Ti Ti Ti Al", "substrate_atoms": 105, "positions_from_the_learned_potential_A": [[-5.89, -1.14, 7.25], [-3.93, -2.27, 7.88], [-5.88, -3.39, 9.41], [-5.89, -1.13, 10.91], [-3.92, -2.26, 11.58], [-5.89, -1.13, 13.35], [-3.92, -2.27, 14.01], [-5.89, -3.4, 15.5], [-5.89, -1.13, 16.99], [-3.92, -2.27, 17.65], [-5.88, -1.1, 19.48], [-3.93, -2.26, 20.03], [-5.9, -3.35, 21.73], [-5.88, -1.26, 23.12], [-3.86, -2.43, 23.9], [-7.85, 2.26, 7.25], [-5.89, 1.13, 7.88], [-7.85, 0.01, 9.41], [-7.85, 2.26, 10.91], [-5.88, 1.13, 11.58], [-7.85, 2.27, 13.35], [-5.89, 1.13, 14.01], [-7.85, 0.0, 15.5], [-7.85, 2.27, 16.99], [-5.89, 1.13, 17.65], [-7.9, 2.2, 19.44], [-5.92, 1.15, 20.11], [-7.72, -0.05, 21.94], [-7.95, 2.16, 23.16], [-6.01, 2.87, 24.84], [-3.93, 2.26, 7.25], [-1.96, 1.13, 7.88], [-3.92, 0.01, 9.41], [-3.93, 2.26, 10.91], [-1.96, 1.13, 11.58], [-3.92, 2.27, 13.35], [-1.96, 1.13, 14.01], [-3.92, 0.0, 15.5], [-3.92, 2.27, 16.99], [-1.96, 1.13, 17.65], [-3.93, 2.27, 19.54], [-1.92, 1.21, 20.05], [-4.13, 0.05, 21.97], [-4.05, 2.28, 23.26], [-1.98, 1.36, 24.23], [-5.89, 5.66, 7.25], [-3.93, 4.53, 7.88], [-5.88, 3.4, 9.41], [-5.89, 5.66, 10.91], [-3.92, 4.53, 11.58], [-5.89, 5.66, 13.35], [-3.92, 4.53, 14.01], [-5.89, 3.4, 15.5], [-5.89, 5.66, 16.99], [-3.92, 4.53, 17.65], [-5.89, 5.64, 19.54], [-3.9, 4.54, 20.08], [-6.29, 3.22, 21.74], [-5.78, 5.65, 22.87], [-3.84, 4.43, 22.52], [-7.85, -4.53, 7.25], [-7.85, 4.53, 7.88], [-7.85, -6.79, 9.41], [-7.85, -4.53, 10.91], [-7.85, 4.53, 11.58], [-7.85, -4.53, 13.35], [-7.85, 4.53, 14.01], [0.0, 0.0, 15.5], [-7.85, -4.53, 16.99], [-7.85, 4.53, 17.65], [-7.81, -4.57, 19.41], [-7.85, 4.45, 20.05], [-9.77, 3.42, 21.79], [-7.78, -4.63, 23.08], [-5.68, -4.76, 24.4], [-1.96, 5.66, 7.25], [-7.85, -2.27, 7.88], [-1.96, 3.4, 9.41], [-1.96, 5.66, 10.91], [-7.85, -2.26, 11.58], [-1.96, 5.66, 13.35], [-7.85, -2.27, 14.01], [-1.96, 3.4, 15.5], [-1.96, 5.66, 16.99], [-7.85, -2.27, 17.65], [-1.94, 5.67, 19.54], [-7.8, -2.32, 20.07], [-1.47, 3.27, 21.66], [-1.88, 5.52, 23.1], [-7.95, -2.59, 24.54], [-1.96, -1.14, 7.25], [-1.96, 7.92, 7.88], [-3.92, 6.8, 9.41], [-1.96, -1.13, 10.91], [-1.96, 7.93, 11.58], [-1.96, -1.13, 13.35], [-1.96, 7.93, 14.01], [-3.92, 6.8, 15.5], [-1.96, -1.13, 16.99], [-1.96, 7.93, 17.65], [-1.98, -1.05, 19.46], [-2.04, 7.94, 20.06], [-4.07, 7.11, 21.55], [-2.04, -1.09, 23.0], [-2.15, 7.83, 23.72], [-3.43, 5.21, 35.95], [-4.07, 0.69, 35.17], [-1.16, 1.25, 35.18], [-3.1, 3.49, 35.18], [-8.01, -2.72, 35.13], [-2.77, 1.81, 33.99], [-1.46, 2.94, 32.83], [-4.41, 2.37, 32.82], [-8.33, -1.03, 32.83], [-3.43, 5.21, 32.81], [-8.01, -2.72, 31.67], [-6.68, -1.6, 30.54], [-1.77, 4.68, 30.51], [-7.66, -4.41, 30.49], [-2.75, 1.82, 30.54], [-3.46, 5.23, 29.37], [-4.02, 0.72, 28.31], [-1.06, 1.3, 28.18], [-2.98, 3.57, 28.27], [-7.98, -2.74, 28.17], [-2.73, 1.89, 27.11], [-1.58, 2.96, 25.75], [-4.46, 2.59, 26.25], [-8.05, -1.06, 26.01], [-3.53, 5.21, 25.87], [-5.39, -0.46, 35.95], [-6.04, -4.98, 35.17], [-5.08, 5.78, 35.18], [-5.07, -2.18, 35.18], [-2.12, -1.59, 35.13], [-4.74, -3.86, 33.99], [-3.43, -2.72, 32.83], [-6.38, -3.29, 32.82], [-2.44, 0.1, 32.83], [-5.39, -0.46, 32.81], [-2.12, -1.59, 31.67], [-0.87, -0.43, 30.49], [-3.76, -1.05, 30.51], [-3.76, 6.94, 30.47], [-4.72, -3.85, 30.5], [-5.37, -0.47, 29.37], [-5.98, -5.06, 28.19], [-5.09, 5.74, 28.14], [-5.14, -2.18, 28.16], [-2.12, -1.58, 28.1], [-4.74, -3.82, 26.94], [-3.46, -2.6, 25.75], [-6.54, -3.59, 25.92], [-2.43, 0.31, 25.88], [-5.27, -0.27, 26.04], [-7.35, -6.12, 35.95], [-2.11, 6.35, 35.17], [-7.05, 0.11, 35.18], [-8.99, 2.36, 35.18], [-6.05, 2.94, 35.13], [-8.66, 0.68, 33.99], [-7.35, 1.81, 32.83], [-2.45, 8.04, 32.82], [-6.37, 4.63, 32.83], [-7.35, -6.12, 32.81], [-6.05, 2.94, 31.67], [-4.72, 4.07, 30.54], [-7.7, 3.48, 30.54], [-5.71, 1.21, 30.58], [-8.68, 0.66, 30.55], [-7.34, -6.13, 29.38], [-2.15, 6.33, 28.18], [-7.03, 0.14, 28.32], [-9.05, 2.29, 28.3], [-6.07, 2.97, 28.32], [-8.67, 0.62, 27.06], [-7.27, 1.75, 26.11], [-2.28, 7.95, 25.64], [-6.52, 4.65, 25.85], [-7.38, -6.36, 26.05]], "relaxed_positions_A": [[-5.89, -1.14, 7.25], [-3.93, -2.27, 7.88], [-5.88, -3.39, 9.41], [-5.89, -1.13, 10.91], [-3.92, -2.26, 11.58], [-5.89, -1.13, 13.35], [-3.92, -2.27, 14.01], [-5.89, -3.4, 15.5], [-5.89, -1.13, 16.99], [-3.92, -2.27, 17.65], [-5.89, -1.15, 19.41], [-3.91, -2.28, 20.09], [-5.94, -3.47, 21.75], [-5.86, -1.33, 23.13], [-3.96, -2.55, 23.93], [-7.85, 2.26, 7.25], [-5.89, 1.13, 7.88], [-7.85, 0.01, 9.41], [-7.85, 2.26, 10.91], [-5.88, 1.13, 11.58], [-7.85, 2.27, 13.35], [-5.89, 1.13, 14.01], [-7.85, 0.0, 15.5], [-7.85, 2.27, 16.99], [-5.89, 1.13, 17.65], [-7.89, 2.21, 19.41], [-5.91, 1.1, 20.11], [-7.68, -0.05, 21.8], [-7.92, 2.23, 23.05], [-5.83, 3.25, 24.71], [-3.93, 2.26, 7.25], [-1.96, 1.13, 7.88], [-3.92, 0.01, 9.41], [-3.93, 2.26, 10.91], [-1.96, 1.13, 11.58], [-3.92, 2.27, 13.35], [-1.96, 1.13, 14.01], [-3.92, 0.0, 15.5], [-3.92, 2.27, 16.99], [-1.96, 1.13, 17.65], [-3.9, 2.27, 19.55], [-1.9, 1.2, 20.1], [-4.25, -0.12, 21.78], [-4.04, 2.21, 23.12], [-2.11, 1.03, 23.58], [-5.89, 5.66, 7.25], [-3.93, 4.53, 7.88], [-5.88, 3.4, 9.41], [-5.89, 5.66, 10.91], [-3.92, 4.53, 11.58], [-5.89, 5.66, 13.35], [-3.92, 4.53, 14.01], [-5.89, 3.4, 15.5], [-5.89, 5.66, 16.99], [-3.92, 4.53, 17.65], [-5.89, 5.65, 19.45], [-3.92, 4.58, 20.16], [-6.23, 3.26, 21.62], [-5.81, 5.45, 23.14], [-3.84, 4.46, 22.58], [-7.85, -4.53, 7.25], [-7.85, 4.53, 7.88], [-7.85, -6.79, 9.41], [-7.85, -4.53, 10.91], [-7.85, 4.53, 11.58], [-7.85, -4.53, 13.35], [-7.85, 4.53, 14.01], [0.0, 0.0, 15.5], [-7.85, -4.53, 16.99], [-7.85, 4.53, 17.65], [-7.83, -4.55, 19.36], [-7.85, 4.49, 20.09], [-9.67, 3.51, 21.68], [-7.93, -4.55, 23.17], [-5.95, -4.93, 24.76], [-1.96, 5.66, 7.25], [-7.85, -2.27, 7.88], [-1.96, 3.4, 9.41], [-1.96, 5.66, 10.91], [-7.85, -2.26, 11.58], [-1.96, 5.66, 13.35], [-7.85, -2.27, 14.01], [-1.96, 3.4, 15.5], [-1.96, 5.66, 16.99], [-7.85, -2.27, 17.65], [-1.95, 5.68, 19.48], [-7.82, -2.3, 20.09], [-1.52, 3.32, 21.61], [-1.88, 5.57, 23.17], [-7.77, -2.35, 24.59], [-1.96, -1.14, 7.25], [-1.96, 7.92, 7.88], [-3.92, 6.8, 9.41], [-1.96, -1.13, 10.91], [-1.96, 7.93, 11.58], [-1.96, -1.13, 13.35], [-1.96, 7.93, 14.01], [-3.92, 6.8, 15.5], [-1.96, -1.13, 16.99], [-1.96, 7.93, 17.65], [-1.96, -1.06, 19.45], [-2.02, 7.93, 20.09], [-4.02, 7.0, 21.46], [-2.01, -1.24, 23.04], [-1.98, 7.89, 23.59], [-3.15, 5.59, 35.94], [-3.8, 1.07, 35.16], [-0.88, 1.63, 35.17], [-2.83, 3.87, 35.17], [-7.73, -2.34, 35.12], [-2.5, 2.19, 33.98], [-1.19, 3.32, 32.82], [-4.14, 2.75, 32.81], [-8.05, -0.65, 32.82], [-3.15, 5.59, 32.8], [-7.73, -2.34, 31.66], [-6.41, -1.22, 30.51], [-1.53, 5.08, 30.53], [-7.48, -4.07, 30.51], [-2.48, 2.17, 30.51], [-3.2, 5.63, 29.35], [-3.74, 1.08, 28.21], [-0.77, 1.71, 28.04], [-2.87, 3.89, 28.34], [-7.77, -2.34, 28.22], [-2.48, 2.29, 27.02], [-1.41, 3.75, 26.03], [-4.18, 3.03, 26.09], [-7.65, -0.72, 26.02], [-3.41, 5.72, 25.96], [-5.12, -0.08, 35.94], [-5.76, -4.6, 35.16], [-4.81, 6.16, 35.17], [-4.79, -1.79, 35.17], [-1.85, -1.21, 35.12], [-4.46, -3.47, 33.98], [-3.15, -2.34, 32.82], [-6.1, -2.91, 32.81], [-2.17, 0.48, 32.82], [-5.12, -0.08, 32.8], [-1.85, -1.21, 31.66], [-0.6, -0.09, 30.42], [-3.46, -0.72, 30.45], [-3.47, 7.32, 30.47], [-4.47, -3.45, 30.53], [-5.06, -0.1, 29.33], [-5.76, -4.61, 28.36], [-4.91, 6.19, 28.26], [-4.96, -1.78, 28.11], [-1.81, -1.18, 27.94], [-4.59, -3.49, 26.97], [-3.36, -2.39, 25.75], [-6.42, -3.33, 26.03], [-2.21, 0.88, 25.58], [-4.91, 0.04, 25.9], [-7.08, -5.74, 35.94], [-1.84, 6.73, 35.16], [-6.77, 0.49, 35.17], [-8.71, 2.74, 35.17], [-5.77, 3.32, 35.12], [-8.38, 1.06, 33.98], [-7.07, 2.19, 32.82], [-2.18, 8.42, 32.81], [-6.09, 5.01, 32.82], [-7.08, -5.74, 32.8], [-5.77, 3.32, 31.66], [-4.49, 4.52, 30.56], [-7.46, 3.84, 30.55], [-5.36, 1.61, 30.54], [-8.41, 1.05, 30.51], [-7.11, -5.78, 29.33], [-1.83, 6.66, 28.17], [-6.73, 0.52, 28.32], [-8.67, 2.72, 28.16], [-5.78, 3.3, 28.26], [-8.35, 0.96, 27.02], [-6.86, 2.01, 26.04], [-1.92, 8.19, 25.63], [-6.4, 4.84, 26.13], [-7.17, -6.11, 25.82]], "largest_force_eV_per_A": 0.025}, "notes_on_the_results": {"warnings": ["The joined cell has rearranged, moving an atom of O in La₂O₃ by 2.3 Å, and another search could end elsewhere."]}, "run_times": ["structure search with the learned potential PET-MAD and D3 (180 atoms): 542 s on 16 vCPUs (AMD EPYC).", "r²SCAN+rVV10 potentials and edges of a bulk crystal in our DFT code (5 atoms): 6 s on 16 vCPUs (AMD EPYC).", "HSE06 band edges of a bulk crystal in our DFT code (5 atoms): 7 s on 16 vCPUs (AMD EPYC).", "r²SCAN+rVV10 relaxation of a slab in our DFT code, 6 runs (75 to 180 atoms): 71 to 1,672 s each on 16 vCPUs (AMD EPYC, Intel Xeon).", "r²SCAN+rVV10 single point of a slab in our DFT code, 2 runs (180 atoms): 288 to 317 s each on 60 vCPUs (AMD EPYC).", "r²SCAN+rVV10 single point of a slab in our DFT code, 3 runs (75 to 105 atoms): 38 to 139 s each on 16 vCPUs (AMD EPYC, Intel Xeon)."]}